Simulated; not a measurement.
{"series": "Sb in silicides, between the sites", "what_changes": "the host", "about": "These values are gathered from the members' own records, and the series may have further members that aren't given here. A pair of members is compared in the methods that have both. The methods disagree on it if two put it in opposite orders, each by more than any stated margin, and it's otherwise too close to tell if one is within that margin. Signs are counted likewise. A percentage is null where the mean size is within the margin. Agreement between methods doesn't show that they're right.", "quantities": [{"quantity": "the solution energy from the guest's element, in eV", "methods_and_checks": [{"for": ["C49 TiSi₂", "TiSi", "TiSi₂", "Ti₅Si₃", "CoSi₂", "NiSi", "NiSi₂", "Ni₂Si", "ZrSi₂", "NbSi₂", "MoSi₂", "Mo₃Si", "CsCl-type RuSi", "RhSi", "Pd₂Si", "TaSi₂", "WSi₂", "IrSi"], "about": "Calculated in the DFT code at 0 K, at r²SCAN's structures, which began from a learned potential's search. The other methods are single points. These solution energies haven't been checked against measurements."}, {"for": ["VSi₂", "CoSi"], "about": "The other methods are single points. These solution energies haven't been checked against measurements."}], "members": [{"member": "C49 TiSi₂", "note": "In its lowest form the guest has taken a host atom's site, and pushed that atom out.", "r²SCAN": 6.31, "PBEsol": 6.15, "RPBE": 5.94, "optB86b-vdW": 6.05}, {"member": "TiSi", "note": "In its lowest form the guest has taken a host atom's site, and pushed that atom out.", "r²SCAN": 5.94, "PBEsol": 5.54, "RPBE": 5.59, "optB86b-vdW": 5.62}, {"member": "TiSi₂", "note": "In its lowest form the guest has taken a host atom's site, and pushed that atom out.", "r²SCAN": 3.27, "PBEsol": 3.26, "RPBE": 3.28, "optB86b-vdW": 3.2}, {"member": "Ti₅Si₃", "note": "In its lowest form the guest has taken a host atom's site, and pushed that atom out.", "r²SCAN": 0.6, "PBEsol": 0.34, "RPBE": 0.65, "optB86b-vdW": 0.42}, {"member": "VSi₂"}, {"member": "CoSi"}, {"member": "CoSi₂", "note": "In its lowest form the guest has taken a host atom's site, and pushed that atom out. Its own record lists a doubt.", "r²SCAN": 3.81, "PBEsol": 3.52, "RPBE": 3.56, "optB86b-vdW": 3.72}, {"member": "NiSi", "note": "In its lowest form the guest has taken a host atom's site, and pushed that atom out.", "r²SCAN": 4.81, "PBEsol": 4.58, "RPBE": 4.44, "optB86b-vdW": 4.57}, {"member": "NiSi₂", "note": "In its lowest form the guest has taken a host atom's site, and pushed that atom out.", "r²SCAN": 6.48, "PBEsol": 5.54, "RPBE": 5.21, "optB86b-vdW": 5.41}, {"member": "Ni₂Si", "note": "In its lowest form the guest has taken a host atom's site, and pushed that atom out.", "r²SCAN": 5.65, "PBEsol": 5.43, "RPBE": 5.15, "optB86b-vdW": 5.35}, {"member": "ZrSi₂", "note": "In its lowest form the guest has taken a host atom's site, and pushed that atom out.", "r²SCAN": 4.13, "PBEsol": 4.04, "RPBE": 4.08, "optB86b-vdW": 4.16}, {"member": "NbSi₂", "note": "In its lowest form the guest has taken a host atom's site, and pushed that atom out.", "r²SCAN": 4.49, "PBEsol": 4.45, "RPBE": 4.49, "optB86b-vdW": 4.4}, {"member": "MoSi₂", "note": "In its lowest form the guest has taken a host atom's site, and pushed that atom out. Its own record lists a doubt.", "r²SCAN": 7.65, "PBEsol": 7.36, "RPBE": 7.23, "optB86b-vdW": 7.15}, {"member": "Mo₃Si", "note": "In its lowest form the guest has taken a host atom's site, and pushed that atom out.", "r²SCAN": 7.83, "PBEsol": 7.59, "RPBE": 7.3, "optB86b-vdW": 7.43}, {"member": "CsCl-type RuSi", "note": "In its lowest form the guest has taken a host atom's site, and pushed that atom out.", "r²SCAN": 9.36, "PBEsol": 8.91, "RPBE": 8.4, "optB86b-vdW": 8.49}, {"member": "RhSi", "note": "In its lowest form the guest has taken a host atom's site, and pushed that atom out.", "r²SCAN": 3.52, "PBEsol": 3.76, "RPBE": 3.46, "optB86b-vdW": 3.52}, {"member": "Pd₂Si", "note": "Its own record lists a doubt.", "r²SCAN": 1.18, "PBEsol": 1.23, "RPBE": 1.01, "optB86b-vdW": 1.23}, {"member": "TaSi₂", "note": "In its lowest form the guest has taken a host atom's site, and pushed that atom out.", "r²SCAN": 5.88, "PBEsol": 5.69, "RPBE": 5.72, "optB86b-vdW": 5.63}, {"member": "WSi₂", "note": "In its lowest form the guest has taken a host atom's site, and pushed that atom out. Its own record lists a doubt.", "r²SCAN": 9.02, "PBEsol": 8.68, "RPBE": 8.53, "optB86b-vdW": 8.45}, {"member": "IrSi", "note": "In its lowest form the guest has taken a host atom's site, and pushed that atom out.", "r²SCAN": 2.9, "PBEsol": 3.1, "RPBE": 2.84, "optB86b-vdW": 2.86}]}, {"quantity": "the migration barrier as an interstitial, along the easiest direction, in eV", "methods_and_checks": [{"for": ["C49 TiSi₂", "TiSi", "TiSi₂", "Ti₅Si₃", "CoSi₂", "NiSi", "NiSi₂", "Ni₂Si", "ZrSi₂", "NbSi₂", "MoSi₂", "Mo₃Si", "CsCl-type RuSi", "RhSi", "Pd₂Si", "TaSi₂", "WSi₂", "IrSi"], "about": "Calculated in the DFT code at 0 K, at r²SCAN's structures, which began from a learned potential's search. The other methods are single points. Interstitials' barriers in compounds haven't been checked against measurements."}, {"for": ["VSi₂", "CoSi"], "about": "The other methods are single points. Interstitials' barriers in compounds haven't been checked against measurements."}], "members": [{"member": "C49 TiSi₂", "note": "In its lowest form the guest has taken a host atom's site, and pushed that atom out.", "r²SCAN": 2.37, "PBEsol": 2.43, "RPBE": 2.22, "optB86b-vdW": 2.35}, {"member": "TiSi", "note": "In its lowest form the guest has taken a host atom's site, and pushed that atom out.", "r²SCAN": 2.27, "PBEsol": 2.13, "RPBE": 2.02, "optB86b-vdW": 2.06}, {"member": "TiSi₂", "note": "In its lowest form the guest has taken a host atom's site, and pushed that atom out.", "r²SCAN": 2.18, "PBEsol": 2.17, "RPBE": 1.97, "optB86b-vdW": 2.04}, {"member": "Ti₅Si₃", "note": "In its lowest form the guest has taken a host atom's site, and pushed that atom out.", "r²SCAN": 3.06, "PBEsol": 3.03, "RPBE": 2.91, "optB86b-vdW": 2.95}, {"member": "VSi₂"}, {"member": "CoSi"}, {"member": "CoSi₂", "note": "In its lowest form the guest has taken a host atom's site, and pushed that atom out. Its own record lists a doubt.", "r²SCAN": 2.38, "PBEsol": 2.21, "RPBE": 2.1, "optB86b-vdW": 2.11}, {"member": "NiSi", "note": "In its lowest form the guest has taken a host atom's site, and pushed that atom out.", "r²SCAN": 1.94, "PBEsol": 1.77, "RPBE": 1.69, "optB86b-vdW": 1.82}, {"member": "NiSi₂", "note": "In its lowest form the guest has taken a host atom's site, and pushed that atom out.", "r²SCAN": 1.69, "PBEsol": 1.65, "RPBE": 1.47, "optB86b-vdW": 1.47}, {"member": "Ni₂Si", "note": "In its lowest form the guest has taken a host atom's site, and pushed that atom out. Its own record lists a doubt.", "r²SCAN": 2.09, "PBEsol": 2.06, "RPBE": 1.71, "optB86b-vdW": 1.8}, {"member": "ZrSi₂", "note": "In its lowest form the guest has taken a host atom's site, and pushed that atom out.", "r²SCAN": 2.26, "PBEsol": 2.14, "RPBE": 2.04, "optB86b-vdW": 2.19}, {"member": "NbSi₂", "note": "In its lowest form the guest has taken a host atom's site, and pushed that atom out.", "r²SCAN": 2.44, "PBEsol": 2.37, "RPBE": 2.27, "optB86b-vdW": 2.32}, {"member": "MoSi₂", "note": "In its lowest form the guest has taken a host atom's site, and pushed that atom out. Its own record lists a doubt.", "r²SCAN": 2.9, "PBEsol": 2.9, "RPBE": 2.75, "optB86b-vdW": 2.75}, {"member": "Mo₃Si", "note": "In its lowest form the guest has taken a host atom's site, and pushed that atom out.", "r²SCAN": 3.15, "PBEsol": 3.08, "RPBE": 2.95, "optB86b-vdW": 3.01}, {"member": "CsCl-type RuSi", "note": "In its lowest form the guest has taken a host atom's site, and pushed that atom out.", "r²SCAN": 2.54, "PBEsol": 2.46, "RPBE": 2.33, "optB86b-vdW": 2.31}, {"member": "RhSi", "note": "In its lowest form the guest has taken a host atom's site, and pushed that atom out.", "r²SCAN": 2.69, "PBEsol": 2.62, "RPBE": 2.39, "optB86b-vdW": 2.58}, {"member": "Pd₂Si", "note": "Its own record lists a doubt.", "r²SCAN": 3.07, "PBEsol": 3.4, "RPBE": 2.82, "optB86b-vdW": 3.16}, {"member": "TaSi₂", "note": "In its lowest form the guest has taken a host atom's site, and pushed that atom out.", "r²SCAN": 2.53, "PBEsol": 2.43, "RPBE": 2.32, "optB86b-vdW": 2.38}, {"member": "WSi₂", "note": "In its lowest form the guest has taken a host atom's site, and pushed that atom out. Its own record lists a doubt.", "r²SCAN": 2.98, "PBEsol": 2.95, "RPBE": 2.8, "optB86b-vdW": 2.8}, {"member": "IrSi", "note": "In its lowest form the guest has taken a host atom's site, and pushed that atom out.", "r²SCAN": 2.86, "PBEsol": 2.71, "RPBE": 2.54, "optB86b-vdW": 2.61}]}]}